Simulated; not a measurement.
{"reaction": "Ni(CH2CHCH2)Cp + Si2H6 → NiHCp + CH2CHCH2SiH2SiH3", "what": "Exchange of ligands in the gas: CH2CHCH2 on Ni changes places with H on the Si of Si2H6.", "abbreviations": {"Cp": "cyclopentadienyl, C5H5", "CH2CHCH2": "allyl"}, "about": "One reaction of two uncharged molecules in the gas. The first is a precursor for atomic layer or chemical vapour deposition, a fragment of one or the product of its earlier exchanges, and the other a co-reactant, etchant, by-product or radical that it may meet. Such reactions run where doses overlap, and are only analogues of those on a surface. The reaction was listed by rule, so the same pair may react faster in another way, and its molecules may never have been made. Each is taken as a monomer, though some, such as BH3 and many of Al's, dimerise. Formulas show which atoms are joined, and no multiple bonds.", "method": {"program": "PySCF 2.15.1, in Gaussian basis sets with density fitting. Elements beyond Kr have scalar-relativistic core potentials, and lighter ones no relativity.", "search": "The learned potential OrbMol-v2 searched each molecule's shapes, conformers and spins. It sought the path from random guesses with the bonds half made, and by drawing the free molecules together, and followed each saddle down on both sides. Isomers of one complex are taken to interconvert freely.", "structures": "The lowest few forms of each molecule and the lowest path's saddles were relaxed in ωB97X-D3(BJ), in def2-TZVP with def2-SVP on C and H. So were that path's intermediates, and the reactants' complex and the deepest one where the potential binds them by over 34 kJ/mol, in one whole spin. That functional also gave the harmonic vibrations (by finite differences), the dipoles, the Mayer bond orders and the Hirshfeld charges, whose free atoms are spherical, spin-restricted Hartree–Fock ones.", "energies": "Single points on those structures in def2-TZVPD, with no counterpoise correction. ωB97M-V is the main method, and each molecule has the spin that is lowest in it. Open shells are unrestricted, and so is a singlet saddle, pair's complex or molecule with a partly filled d shell, where ωB97X-D3(BJ) finds that lower. Those states were tested for stability only in that functional, from which the others start. The d⁰ molecules of Cr, Ru and Os were tested too, unless a doubt says otherwise, but are taken as open shells only where all four functionals prefer that by 8 kJ/mol or more, since exact exchange favours it. Other singlet molecules are restricted and untested. r²SCAN has no exact exchange, and usually puts barriers too low. Spin–orbit coupling is left out, but for the levels of free O, OH and halogen atoms, which are from separate first-order PBE0 runs in our DFT code.", "CCSD(T)": "On restricted Hartree–Fock orbitals with a frozen core, in def2-TZVPP, plus MP2's change on going to def2-QZVPP. It isn't extrapolated to a complete basis. Transition metals' outer s and p shells, and the d shells of Ga to Br and In to I, are correlated in these valence bases with no counterpoise correction, which overbinds their saddles and complexes (by up to 26 kJ/mol, or 39%, in a few tests in MP2).", "thermal_terms": "Ideal gases at 1 bar, of rigid rotors with unscaled harmonic vibrations, each in one conformer. The entropy of modes under about 100 cm⁻¹ is damped by Grimme's formula. All the methods share these terms.", "rates": "Transition-state theory from the free reactants over each saddle, with Eckart's tunnelling. That is in series with their meeting, as hard spheres 5 Å across, and with the products' parting, by detailed balance with such a meeting (or for a single product, with its falling apart at kT/h). They're forward rates, in the limit of high pressure, with any complex in a steady state. An error of 10 kJ/mol changes one eightfold at 300 °C. The shared entropies' error can be tenfold too, and isn't in the spread."}, "known_errors": ["Against measurements on small molecules, ωB97M-V missed three of our five marks. Its reaction enthalpies are off by 7 kJ/mol on average (8%) in 27 cases with no transition metal, which passed, and by 20 (24%) in 14 with one, which missed. Its 16 rates of abstraction are off threefold on average, which passed. Its 12 other rates are off twentyfold, and their changes between like cases by 106%, which missed. The worst are its only two of transition metals: Ti(NMe2)4 with NH3 is ten million times too slow, for no known reason, and Fe(CO)4 with H2, which changes spin, 20,000 times too fast. Its 20 activation energies are off by 7 kJ/mol (42%), which missed. In that order CCSD(T), which lacks that Ti case, is off by 6%, 16%, elevenfold, eightfold and 21%. Four more cases have no calculated rate. Nearly all the rates are of silanes and germanes, and none is of Mo, W, Ru, Rh or Ir, nor of an exchange between centres, a silylation, an addition to an oxo or a transfer of O.", "In 47 random cases with a rate, most of them small, a separate search from other random starts gave one over ten times higher in 1 (2%), by 300,000 times, and over ten times lower in 2.", "DFT refines only the potential's lowest saddle for a stage, unless that fails. "], "molecules": {"Ni(CH2CHCH2)Cp": {"spin": "singlet", "reacting_bonds": ["Ni–C 1.94 Å, order 0.55; summed over that group's 3 donor atoms, 1.96"], "charges_e": ["Ni +0.10"], "dipole_D": 0.98, "symmetry_number": 1}, "Si2H6": {"spin": "singlet", "reacting_bonds": ["Si–H 1.49 Å, order 0.95"], "charges_e": ["Si +0.20"], "dipole_D": 0.0, "symmetry_number": 6}, "NiHCp": {"spin": "triplet", "other_spins_over_it_kJ_mol": {"singlet, as one determinant that mixes spins (⟨S²⟩ is 0.81 in ωB97M-V), so the pure spin's gap can be twice this": {"ωB97M-V": 37.1, "PW6B95-D3(BJ)": 34.8, "PBE0-D3(BJ)": 36.5, "r²SCAN-D4": 28.4}}, "reacting_bonds": ["Ni–H 1.54 Å, order 0.97"], "charges_e": ["Ni +0.21"], "dipole_D": 1.99, "symmetry_number": 1}, "CH2CHCH2SiH2SiH3": {"spin": "singlet", "reacting_bonds": ["Si–C 1.89 Å, order 1.04"], "charges_e": ["Si +0.23"], "dipole_D": 0.81, "symmetry_number": 1}}, "reaction_enthalpy_at_298_K_kJ_mol": {"ωB97M-V": 92.4, "PW6B95-D3(BJ)": 98.7, "PBE0-D3(BJ)": 93.0, "r²SCAN-D4": 140.5, "CCSD(T)": 165.4, "range": "73.0 kJ/mol, 62% of their mean size", "signs": "agree"}, "of_which_zero_point_kJ_mol": -6.0, "reaction_entropy_at_298_K_J_mol_K": 57.6, "ωB97M-V_reaction_free_energy_at_1_bar_kJ_mol": {"100 °C": 71.3, "200 °C": 66.1, "300 °C": 61.0, "400 °C": 56.0}, "paths": [{"whole_spin": "singlet", "tries": 160, "path": "The lowest found. A lower one may exist.", "stages": [{"imaginary_mode_cm-1": "154i", "enthalpy_over_the_free_reactants_at_298_K_kJ_mol": {"ωB97M-V": 89.9, "PW6B95-D3(BJ)": 94.7, "PBE0-D3(BJ)": 87.6, "r²SCAN-D4": 97.7, "range": "10.1 kJ/mol, 11% of their mean size", "signs": "agree"}, "of_which_zero_point_kJ_mol": 2.4, "entropy_at_298_K_J_mol_K": -157.2, "parting": ["Ni–C 2.08 Å, order 0.41", "Si–H 2.30 Å, order 0.12"], "forming": ["Ni–H 1.45 Å, order 0.78", "Si–C 2.04 Å, order 0.68"], "other_bonds_between_the_two": ["Ni–Si 2.36 Å, order 0.41"], "charge_on_the_first_reactants_atoms_e": 0.06, "structure_Å": "Ni 0.00 0.00 0.00; C -0.54 -1.11 -1.67; H -0.61 -2.20 -1.81; H -1.38 -0.94 -0.95; C -0.79 -0.37 -2.94; H -1.04 0.69 -2.83; C -0.72 -0.90 -4.17; H -0.47 -1.95 -4.32; H -0.91 -0.29 -5.06; C -1.20 1.84 -0.09; H -2.08 2.00 -0.72; C -1.21 1.34 1.22; H -2.09 1.03 1.79; C 0.16 1.21 1.63; H 0.50 0.85 2.60; C 1.00 1.80 0.61; H 2.08 1.88 0.65; C 0.17 2.13 -0.47; H 0.49 2.54 -1.43; Si 1.74 -3.34 -0.06; H 2.27 -3.05 1.30; H 2.68 -4.29 -0.74; H 0.43 -4.03 0.08; Si 1.44 -1.38 -1.26; H 0.42 -1.14 0.79; H 1.73 -1.66 -2.70; H 2.49 -0.38 -0.90"}], "lowest_complexes_found": [{"what": "the products' complex", "enthalpy_over_the_free_reactants_at_298_K_kJ_mol": {"ωB97M-V": -47.8, "PW6B95-D3(BJ)": -34.7, "PBE0-D3(BJ)": -43.2, "r²SCAN-D4": -49.6, "range": "14.9 kJ/mol, 34% of their mean size", "signs": "agree"}, "entropy_at_298_K_J_mol_K": -159.0, "parting": ["Ni–C 3.36 Å, order 0.00", "Si–H 1.85 Å, order 0.33"], "forming": ["Ni–H 1.45 Å, order 0.59", "Si–C 1.89 Å, order 1.00"], "other_bonds_between_the_two": ["Ni–Si 2.21 Å, order 0.65", "Ni–Si 2.21 Å, order 0.75", "C–Si 2.97 Å, order 0.14"], "charge_on_the_first_reactants_atoms_e": -0.03}]}, {"whole_spin": "triplet", "tries": 248, "path": "The lowest found. A lower one may exist.", "stages": [{"saddle_between": "the reactants' complex and the products' complex, by descents on the potential, whose saddle is like this one", "imaginary_mode_cm-1": "77i", "enthalpy_over_the_free_reactants_at_298_K_kJ_mol": {"ωB97M-V": 99.9, "PW6B95-D3(BJ)": 92.1, "PBE0-D3(BJ)": 84.2, "r²SCAN-D4": 107.8, "range": "23.6 kJ/mol, 25% of their mean size", "signs": "agree"}, "of_which_zero_point_kJ_mol": 4.0, "entropy_at_298_K_J_mol_K": -164.6, "parting": ["Ni–C 2.13 Å, order 0.37; summed over that group's 3 donor atoms, 1.04", "Si–H 1.81 Å, order 0.36"], "forming": ["Ni–H 1.59 Å, order 0.56", "Si–C 2.13 Å, order 0.66"], "other_bonds_between_the_two": ["Ni–Si 2.48 Å, order 0.36"], "charge_on_the_first_reactants_atoms_e": 0.2, "spin_on_them": 1.86, "structure_Å": "Ni 0.00 0.00 0.00; C -2.36 -0.41 0.10; H -2.31 -1.31 0.73; H -2.89 -0.50 -0.85; C -1.90 0.79 0.54; H -2.06 1.68 -0.09; C -1.09 0.95 1.77; H -1.63 0.58 2.66; H -0.75 1.97 1.96; C 1.95 -0.25 -1.07; H 2.68 -1.00 -0.78; C 0.89 -0.43 -2.00; H 0.68 -1.35 -2.55; C 0.16 0.79 -2.08; H -0.72 0.96 -2.70; C 0.75 1.72 -1.18; H 0.42 2.74 -1.01; C 1.85 1.08 -0.55; H 2.52 1.52 0.19; Si 0.41 -0.41 2.41; H -0.37 -1.48 3.11; H 0.04 -1.32 0.89; H 0.66 0.61 3.50; Si 2.62 -1.18 2.25; H 3.56 -0.16 1.72; H 2.74 -2.39 1.38; H 3.11 -1.55 3.61"}]}], "rates": {"whole_spin": "singlet", "°C": [100, 200, 300, 400], "log10_rate_constant_cm3_per_molecule_and_s": {"ωB97M-V": [-27.3, -24.6, -22.8, -21.5], "PW6B95-D3(BJ)": [-28.0, -25.1, -23.2, -21.8], "PBE0-D3(BJ)": [-27.0, -24.3, -22.5, -21.3], "r²SCAN-D4": [-28.4, -25.4, -23.5, -22.1], "range": [1.4, 1.1, 1.0, 0.8]}, "ωB97M-V_log10_chance_per_collision": [-17.9, -15.1, -13.4, -12.1], "ωB97M-V_limited_at_300_°C_by": "a saddle", "ωB97M-V_tunnelling_factor_at_the_highest_saddle": [0.92, 0.94, 0.95, 0.95]}, "doubts": ["Some of these results are doubtful; see the notes after them."], "notes_on_the_results": {"doubts": ["CCSD(T) is unsure for Ni(CH2CHCH2)Cp, whose T1 diagnostic is 0.048.", "CCSD(T) is unsure for NiHCp, whose T1 diagnostic is 0.051.", "On the potential the singlet saddle's descent towards the reactants stops in a strained form, about 52 kJ/mol over them. The way between the two wasn't sought, so the barrier may be higher.", "The rate is the singlet path's, which the products in their lowest spins can reach only by a change of spin. That crossing wasn't calculated, and can make it far slower, unless they can first form in that spin at little cost."]}, "run_times": ["search over shapes, conformers and spins, with the learned potential OrbMol-v2, 4 runs (8 to 19 atoms): 16 to 191 s each on 4 vCPUs (AMD EPYC, Intel Xeon).", "ωB97X-D3(BJ) relaxations and vibrations, and single points in four functionals, in PySCF, 3 runs (12 to 19 atoms): 366 to 1,217 s each on 8 vCPUs (AMD EPYC, Intel Xeon).", "ωB97X-D3(BJ) relaxations and vibrations, and single points in four functionals, in PySCF (8 atoms): 60 s on 4 vCPUs (AMD EPYC).", "search for a reaction's path, with the learned potential OrbMol-v2, 4 runs (27 atoms): 1,147 to 1,852 s each on 16 vCPUs (AMD EPYC).", "ωB97X-D3(BJ) saddle search and vibrations, and single points in four functionals, in PySCF, 2 runs (27 atoms): 2,520 to 3,677 s each on 16 vCPUs (AMD EPYC).", "ωB97X-D3(BJ) relaxation of a complex, its vibrations, and single points in four functionals, in PySCF (27 atoms): 2,509 s on 16 vCPUs (AMD EPYC).", "CCSD(T) in a triple-zeta basis, and MP2 in that and a quadruple-zeta one, in PySCF (19 atoms): 6,221 s on 32 vCPUs (AMD EPYC).", "CCSD(T) in a triple-zeta basis, and MP2 in that and a quadruple-zeta one, in PySCF (8 atoms): 59 s on 4 vCPUs (AMD EPYC).", "CCSD(T) in a triple-zeta basis, and MP2 in that and a quadruple-zeta one, in PySCF, 2 runs (12 to 15 atoms): 552 to 10,033 s each on 16 vCPUs (AMD EPYC, Intel Xeon)."]}